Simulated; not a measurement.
{"series": "Adsorption of H2O on monoclinic ZrO₂(-111), beyond DFT", "what_changes": "how the surface is ended", "about": "These values are gathered from the members' own records, and the series may have further members that aren't given here. A pair of members is compared in the methods that have both. The methods disagree on it if two put it in opposite orders, each by more than any stated margin, and it's otherwise too close to tell if one is within that margin. Signs are counted likewise. A percentage is null where the mean size is within the margin. Agreement between methods doesn't show that they're right.", "quantities": [{"quantity": "adsorption energy, in eV", "methods_and_checks": ["Plane-wave PAW DFT, with one adsorbate in a periodic slab's cell. A learned potential proposed the poses, r²SCAN+rVV10 relaxed the best, and the other functionals took its lowest structure, which they relaxed again on metals and left as it was elsewhere, so another form may be lower in them. Each value is for the lowest structure found in which the adsorbate stays whole, counted from the clean slab and the free adsorbate, and is negative for binding. A member that reacted in every start, or in effect in its lowest structure, is missing. Reactions weren't searched for and no barrier was calculated, so a member with no remark on a lower product may be only metastable too. Members can also differ in their cell, as each one's coverage shows, and unlike surfaces in their slab's thickness and in how fully they're ended. The methods beyond DFT are single points on r²SCAN+rVV10's structures. The RPA takes the whole slab and PBEsol's orbitals, and rSE adds renormalised single excitations. A CCSD(T)-corrected value is RPA+rSE's on the slab, or failing that r²SCAN+rVV10's, plus CCSD(T)'s difference from it on a capped cluster."], "members": [{"member": "bare monoclinic ZrO₂(-111)", "note": "0.8 per nm²; O bonded to the surface's Zr at 2.26 Å, hydrogen-bonded; the search also met a lower product of a reaction, at -1.52 eV in r²SCAN+rVV10; in RPA+rSE its class is unchecked against measurements", "RPA+rSE": -1.28, "RPA": -1.14, "r²SCAN+rVV10": -1.34, "rev-vdW-DF2": -1.18, "RPBE-D3": -1.02, "HSE06-D3": -1.27, "ωB97M-V": -1.31}, {"member": "fluorinated monoclinic ZrO₂(-111), with 18.0 F per nm²", "note": "0.8 per nm²; O bonded to the surface's Zr at 2.31 Å, hydrogen-bonded, with 1 Zr–F bond of the slab opened; counted from a metastable form of the clean slab; in r²SCAN+rVV10 its class is unchecked against measurements; in RPA+rSE its class is unchecked against measurements", "RPA+rSE": -1.04, "RPA": -1.02, "r²SCAN+rVV10": -1.11, "rev-vdW-DF2": -0.95, "RPBE-D3": -0.73, "HSE06-D3": -1.1, "ωB97M-V": -1.11}, {"member": "hydroxylated monoclinic ZrO₂(-111), with 4.5 bridging OH per nm²", "note": "0.8 per nm²; O bonded to the surface's Zr at 2.26 Å, hydrogen-bonded, with 1 Zr–O bond of the slab opened; in r²SCAN+rVV10 its class is unchecked against measurements; in RPA+rSE its class is unchecked against measurements", "RPA+rSE": -1.07, "RPA": -1.03, "r²SCAN+rVV10": -1.23, "rev-vdW-DF2": -1.09, "RPBE-D3": -1.0, "HSE06-D3": -1.21, "ωB97M-V": -1.15}], "agreement": {"margin": 0.05, "all methods": {"on_each_member's_sign": {"agree": 3, "disagree": 0}, "on_each_pair's_order": {"agree": 1, "disagree": 0, "too_close_to_tell": 2}}, "RPA against RPA+rSE": {"on_each_member's_sign": {"agree": 3, "disagree": 0}, "on_each_pair's_order": {"agree": 2, "disagree": 0, "too_close_to_tell": 1}, "mean_difference": 0.0667, "mean_absolute_difference_as_percent_of_the_mean_size": 5.9, "mean_absolute_difference_in_changes_between_members_as_percent_of_their_mean_size": 50.0}, "r²SCAN+rVV10 against RPA+rSE": {"on_each_member's_sign": {"agree": 3, "disagree": 0}, "on_each_pair's_order": {"agree": 2, "disagree": 0, "too_close_to_tell": 1}, "mean_difference": -0.0967, "mean_absolute_difference_as_percent_of_the_mean_size": 8.6, "mean_absolute_difference_in_changes_between_members_as_percent_of_their_mean_size": 41.7}, "rev-vdW-DF2 against RPA+rSE": {"on_each_member's_sign": {"agree": 3, "disagree": 0}, "on_each_pair's_order": {"agree": 2, "disagree": 0, "too_close_to_tell": 1}, "mean_difference": 0.0567, "mean_absolute_difference_as_percent_of_the_mean_size": 6.2, "mean_absolute_difference_in_changes_between_members_as_percent_of_their_mean_size": 50.0}, "RPBE-D3 against RPA+rSE": {"on_each_member's_sign": {"agree": 3, "disagree": 0}, "on_each_pair's_order": {"agree": 1, "disagree": 0, "too_close_to_tell": 2}, "mean_difference": 0.213, "mean_absolute_difference_as_percent_of_the_mean_size": 18.9, "mean_absolute_difference_in_changes_between_members_as_percent_of_their_mean_size": 100.0}, "HSE06-D3 against RPA+rSE": {"on_each_member's_sign": {"agree": 3, "disagree": 0}, "on_each_pair's_order": {"agree": 2, "disagree": 0, "too_close_to_tell": 1}, "mean_difference": -0.0633, "mean_absolute_difference_as_percent_of_the_mean_size": 6.2, "mean_absolute_difference_in_changes_between_members_as_percent_of_their_mean_size": 62.5}, "ωB97M-V against RPA+rSE": {"on_each_member's_sign": {"agree": 3, "disagree": 0}, "on_each_pair's_order": {"agree": 2, "disagree": 0, "too_close_to_tell": 1}, "mean_difference": -0.06, "mean_absolute_difference_as_percent_of_the_mean_size": 5.3, "mean_absolute_difference_in_changes_between_members_as_percent_of_their_mean_size": 20.8}}}]}